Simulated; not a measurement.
{"material": "I4/mmm WSi₂(101) on Imma Zn₂SnO₄(100) [spinel (110)]", "family": "metals on semiconductors and insulators", "design": {"substrate": "Zn2SnO4", "film": "WSi2", "fit": 1}, "method": "One abrupt interface between two stoichiometric slabs in vacuum, at 0 K, with the film strained to the substrate. Indices are on the axes of each space group's standard setting. Each crystal was relaxed beforehand in r²SCAN+rVV10 in VASP. The learned potential PET-MAD ranked its faces and endings, and with D3 chose the arrangement, and but for magnetic metals and some other magnets set the film's thinning and inner displacements and each slab's far face, which DFT holds as they are. r²SCAN+rVV10 in our DFT code (PAW, 480 eV, dipole correction) relaxed up to 6 Å on each side of the interface, and the same atoms of each slab alone, for up to three pairs of endings. The values are those of the pair with the highest work of separation less the cost of its two cuts, which is the potential's less what the bare slabs gain in DFT. Band edges are those of the unstrained bulk crystals in HSE06, plus any spin–orbit shift from r²SCAN in VASP, lined up by the atoms' potentials in each slab's middle, and followed to the interface along any field there.", "check_against_measurements": {"summary": "The barriers were compared with published measurements on 249 pairs, whatever face was measured and with a pair's two barriers related by its measured gap, and were 0.45 eV off for electrons and 0.53 for holes (root mean square), with the largest misses on wide gaps. Their differences between two substrates under one metal beat predicting none, though for electrons only narrowly without the gaps of over 5 eV, but those between two metals on one substrate didn't: they were 0.44 eV off against 0.38, though 70% of those measured at 0.2 eV or more had the right sign. The works were compared with those of 62 pairs, mostly from liquid drops on ceramics or glass and then raised by 28% (the median by which the solid metals' calculated surface energies exceed their liquids' measured surface tensions), and were 0.76 J/m² too high on average, most of all on nitrides, SiC and diamond, and their differences were worse than predicting none (1.04 against 0.54 J/m²). The dipole is unchecked. Where two metals' barriers were calculated to differ by 0.65 eV or more, the measured difference was typically a third of that, so a ranking of metals is the calculation's, and may not hold in real contacts. The 25 electron barriers that were calculated at 0.6 eV or less, with 1.5 eV or more for holes, were 0.5 eV too low on average. About a fifth of the library was added after this comparison: most of its magnets, ordered alloys and semimetals, every crystal of over 24 atoms, and those with Pr, Nd or a noble gas. Eleven electron barriers with those metals, seven of them Cr's, were then 0.77 eV off, or 0.43 without Cr on BN, which was 2.2 eV too low. Three more were stopped unfinished.", "properties": {"electron barrier": {"bar": "missed, with an error in a change of substrate of 0.63 eV, against a bar of 0.40 and 1.31 for predicting no change", "least_change_taken_as_resolved": "0.65 eV"}, "hole barrier": {"bar": "missed, with an error in a change of substrate of 0.80 eV, against a bar of 0.40 and 1.71 for predicting no change", "least_change_taken_as_resolved": "0.8 eV"}}, "failed": {"a barrier's change between two metals on one substrate": "an error of 0.44 eV, against a bar of 0.40 and 0.38 for predicting no change", "work of separation": "an error in a change of 1.04 J/m², against a bar of 0.45 and 0.54 for predicting no change"}}, "known_limit": "Against measurements of liquid metals on crystals with a gap, this method's works of separation did worse than predicting no change. They are those of ideal, clean faces, and can be many times the measured ones, above all on diamond, SiC and nitrides. Our DFT code often warns that a k-mesh, which is shifted off Γ, lacks the crystal's symmetry. For 107 bulk crystals with that warning, the HSE06 gaps were within 0.1 eV of VASP's. Its effect on the slabs is untested.", "warnings": ["Zn₂SnO₄ is a small ordered cell, which stands for a crystal whose mixed atoms are usually disordered. Its gap and band edges may differ from a random one's by a few tenths of an eV.", "Nothing tests how far the two crystals would react in time, or whether this interface could be grown. Other faces, endings or oxygen contents can give very different values."], "caution": "Some of these results are doubtful; see the notes after them.", "substrate": {"formula": "Zn2SnO4", "space_group": "Imma", "lattice_lengths_A": [5.984, 6.236, 8.66], "face": "(100)", "cells_in_the_ending": 1, "outer_planes_before_relaxing": "ZnSnO₂, Zn₂O₄ at 1.5 Å, Zn₂Sn₂O₄ at 3.0 Å (the cut goes through a plane of Zn₂Sn₂O₄, and leaves it partly filled, with ZnSnO₂)", "on_the_relaxed_bare_face": "each element's outermost atom lies at a depth of 0.0 Å for O, 0.7 Å for Sn and 0.9 Å for Zn", "hse06_gap_eV": 2.82, "r2scan_rvv10_gap_without_spin_orbit_coupling_eV": 1.53, "spin_orbit_coupling_included": true, "bare_ionisation_energy_eV": 7.66, "bare_electron_affinity_eV": 4.84}, "film": {"formula": "WSi2", "space_group": "I4/mmm", "lattice_lengths_A": [3.204, 3.204, 7.795], "face": "(101)", "cells_in_the_ending": 1, "outer_planes_before_relaxing": "Si, W at 1.0 Å, Si at 2.0 Å, Si at 3.0 Å", "on_the_relaxed_bare_face": "each element's outermost atom lies at a depth of 0.0 Å for Si and 1.0 Å for W", "note": "The lattice lengths are the unstrained crystal's, and the bare levels the strained film's.", "bare_work_function_eV": 5.13}, "fit": "4 cells of WSi₂(101) on 1 of Zn₂SnO₄(100), with [010] along [010], in 54.0 Å² and 160 atoms; the film is strained by +2.8% and −2.7% in the plane and +0.4% along its normal", "values": {"electron_barrier_eV": 1.46, "hole_barrier_eV": 1.36, "work_of_separation_J_per_m2": 2.2, "shortest_distance_across_A": 1.63, "interface_dipole_eV": -1.16}, "standard_errors": {}, "definitions": {"electron_barrier_eV": "The substrate's conduction edge less the Fermi level.", "hole_barrier_eV": "The Fermi level less the substrate's valence edge.", "work_of_separation_J_per_m2": "The energy to part the interface into two relaxed slabs, with the film still strained.", "shortest_distance_across_A": "The shortest distance between an atom of the substrate and one of the film.", "interface_dipole_eV": "How far joining raises the film's levels against the substrate's, from where a common vacuum level puts them."}, "search": ["the learned potential PET-MAD, with D3's dispersion, relaxed 32 placings of 2 pairs of endings, and has a work of separation of 2.19 J/m² for this one", "Zn₂SnO₄ ends, before relaxing and in one cell of its face, in ZnSnO₂, Zn₂O₄ at 1.5 Å, Zn₂Sn₂O₄ at 3.0 Å (the cut goes through a plane of Zn₂Sn₂O₄, and leaves it partly filled, with ZnSnO₂)", "WSi₂ ends, before relaxing and in one cell of its face, in Si, W at 1.0 Å, Si at 2.0 Å, Si at 3.0 Å", "Zn₂SnO₄'s indices are on its ordered cell's axes, and its (100) is the (110) face of its parent spinel"], "other_endings": ["in the same DFT with Zn₂SnO₄ ending in ZnO₂, Zn₂Sn₂O₄ at 1.5 Å, Zn₂O₄ at 3.0 Å (the cut goes through a plane of Zn₂O₄, and leaves it partly filled, with ZnO₂), which ranks 0.09 J/m² behind: electron barrier 0.03 eV, hole barrier 2.79 eV, dipole +0.55 eV and work of separation 1.98 J/m², with a bare ionisation energy of 7.37 eV for Zn₂SnO₄ and Si–O nearest across (its joined cell's furthest atom, of Zn, moved 0.83 Å; less sure, for charge in r²SCAN's own bands)"], "bonding": "shortest distance across 1.63 Å (Si–O, the film's atom first); contacts within 1.17 times their covalent radii and 0.7 Å of both atoms' shortest: Si–O 3.7 per nm² at 1.63–1.64 Å, W–Zn 1.9 per nm² at 2.61 Å, W–Sn 1.9 per nm² at 2.78 Å", "structure": {"cell_A": [[6.236, 0.0, 0.0], [0.0, 8.66, 0.0], [0.0, 0.0, 50.4]], "symbols": "Zn Sn O O O O Zn Zn O O Zn Zn Sn Sn O O O O O O Zn Zn O O Zn Zn Sn Sn O O O O O O Zn Zn O O Zn Zn Sn Sn O O O O O O Zn Zn O O Zn Zn Sn Sn O O O O O O Zn Zn O O Zn Zn Sn Sn O O O O O O Zn Zn O O Zn Zn Sn Sn O O O O O O Zn Zn O O Zn Zn Sn Sn O O O O O O Zn Zn O O Zn Sn O O Si W Si Si W Si Si W Si Si W Si Si W Si Si W Si Si W Si Si W Si Si W Si Si W Si Si W Si Si W Si Si W Si Si W Si Si W Si Si W Si", "substrate_atoms": 112, "positions_from_the_learned_potential_A": [[0.74, 5.5, 7.61], [0.14, 8.66, 7.45], [0.67, 1.8, 7.01], [6.04, 6.8, 6.82], [1.66, 8.51, 8.71], [4.75, 8.6, 8.61], [1.65, 1.9, 8.69], [4.63, 6.72, 8.9], [1.52, 4.31, 8.73], [4.72, 4.63, 8.8], [4.68, 1.18, 10.11], [1.56, 7.45, 10.27], [3.13, 4.35, 10.1], [6.2, 4.28, 10.22], [3.19, 6.37, 10.25], [3.03, 2.31, 10.04], [6.18, 6.35, 10.25], [0.12, 2.26, 10.16], [4.64, 4.3, 11.59], [1.58, 4.3, 11.55], [4.68, 6.45, 11.72], [1.57, 2.18, 11.68], [4.67, 8.65, 11.78], [1.56, 0.05, 11.81], [1.56, 5.55, 13.18], [4.68, 3.11, 13.18], [0.0, 0.0, 13.18], [3.12, 0.0, 13.18], [0.11, 2.04, 13.18], [6.13, 6.62, 13.18], [3.01, 2.04, 13.18], [3.22, 6.62, 13.18], [1.56, 0.01, 14.58], [4.68, 8.65, 14.58], [1.56, 2.16, 14.67], [4.68, 6.49, 14.67], [1.56, 4.32, 14.77], [4.68, 4.34, 14.77], [4.68, 1.22, 16.17], [1.56, 7.44, 16.17], [3.12, 4.33, 16.17], [0.0, 4.33, 16.17], [3.22, 6.37, 16.17], [3.01, 2.29, 16.17], [6.13, 6.37, 16.17], [0.11, 2.29, 16.17], [4.68, 4.34, 17.57], [1.56, 4.32, 17.57], [4.68, 6.49, 17.67], [1.56, 2.16, 17.67], [4.68, 8.65, 17.76], [1.56, 0.01, 17.76], [1.56, 5.55, 19.16], [4.68, 3.11, 19.16], [0.0, 0.0, 19.16], [3.12, 0.0, 19.16], [0.11, 2.04, 19.16], [6.13, 6.62, 19.16], [3.01, 2.04, 19.16], [3.22, 6.62, 19.16], [1.56, 0.01, 20.56], [4.68, 8.65, 20.56], [1.56, 2.16, 20.66], [4.68, 6.49, 20.66], [1.56, 4.32, 20.76], [4.68, 4.34, 20.76], [4.68, 1.22, 22.15], [1.56, 7.44, 22.15], [3.12, 4.33, 22.15], [0.0, 4.33, 22.15], [3.22, 6.37, 22.15], [3.01, 2.29, 22.15], [6.13, 6.37, 22.15], [0.11, 2.29, 22.15], [4.68, 4.34, 23.55], [1.56, 4.32, 23.55], [4.68, 6.49, 23.65], [1.56, 2.16, 23.65], [4.68, 8.65, 23.75], [1.56, 0.01, 23.75], [1.56, 5.55, 25.15], [4.68, 3.11, 25.15], [0.0, 0.0, 25.15], [3.12, 0.0, 25.15], [0.11, 2.04, 25.15], [6.13, 6.62, 25.15], [3.01, 2.04, 25.15], [3.22, 6.62, 25.15], [1.56, 0.0, 26.53], [4.68, 8.62, 26.55], [1.56, 2.2, 26.6], [4.67, 6.45, 26.6], [1.56, 4.35, 26.72], [4.67, 4.36, 26.76], [4.64, 1.23, 28.16], [1.61, 7.49, 28.18], [3.09, 4.33, 28.19], [0.02, 4.31, 28.15], [3.26, 6.38, 28.2], [3.0, 2.28, 28.06], [6.19, 6.38, 28.16], [0.06, 2.25, 28.09], [4.7, 4.24, 29.48], [1.53, 4.13, 29.49], [4.82, 6.94, 29.4], [1.52, 2.01, 29.44], [4.52, 0.13, 29.78], [1.59, 0.05, 29.71], [4.65, 4.27, 31.32], [3.02, 0.06, 31.08], [2.75, 2.15, 31.18], [4.43, 6.3, 31.26], [1.3, 5.4, 43.58], [1.3, 7.9, 42.61], [5.97, 6.06, 41.72], [1.3, 4.19, 40.72], [1.29, 6.67, 39.7], [5.97, 4.83, 38.73], [5.97, 7.28, 37.74], [1.3, 5.43, 36.78], [1.3, 7.91, 35.76], [5.97, 6.06, 34.8], [2.85, 8.49, 33.82], [1.21, 6.69, 32.89], [5.97, 1.07, 43.58], [5.97, 3.57, 42.61], [4.41, 1.73, 41.72], [5.97, 8.52, 40.72], [5.97, 2.34, 39.7], [4.41, 0.5, 38.73], [4.41, 2.94, 37.73], [5.97, 1.1, 36.77], [5.98, 3.56, 35.79], [4.38, 1.72, 34.68], [1.26, 4.24, 33.89], [6.01, 2.41, 32.87], [4.42, 5.4, 43.58], [4.41, 7.9, 42.61], [2.85, 6.06, 41.72], [4.41, 4.19, 40.72], [4.41, 6.67, 39.7], [2.85, 4.83, 38.73], [2.86, 7.28, 37.73], [4.41, 5.44, 36.77], [4.41, 7.92, 35.74], [2.86, 6.05, 34.71], [6.0, 8.55, 33.87], [4.5, 6.7, 32.85], [2.86, 1.07, 43.58], [2.86, 3.57, 42.61], [1.3, 1.73, 41.72], [2.85, 8.52, 40.72], [2.85, 2.34, 39.7], [1.29, 0.5, 38.73], [1.3, 2.94, 37.74], [2.85, 1.1, 36.75], [2.85, 3.59, 35.76], [1.33, 1.72, 34.72], [4.45, 4.18, 33.91], [2.8, 2.59, 32.76]], "relaxed_positions_A": [[0.74, 5.5, 7.61], [0.14, 8.66, 7.45], [0.67, 1.8, 7.01], [6.04, 6.8, 6.82], [1.66, 8.51, 8.71], [4.75, 8.6, 8.61], [1.65, 1.9, 8.69], [4.63, 6.72, 8.9], [1.52, 4.31, 8.73], [4.72, 4.63, 8.8], [4.68, 1.18, 10.11], [1.56, 7.45, 10.27], [3.13, 4.35, 10.1], [6.2, 4.28, 10.22], [3.19, 6.37, 10.25], [3.03, 2.31, 10.04], [6.18, 6.35, 10.25], [0.12, 2.26, 10.16], [4.64, 4.3, 11.59], [1.58, 4.3, 11.55], [4.68, 6.45, 11.72], [1.57, 2.18, 11.68], [4.67, 8.65, 11.78], [1.56, 0.05, 11.81], [1.56, 5.55, 13.18], [4.68, 3.11, 13.18], [0.0, 0.0, 13.18], [3.12, 0.0, 13.18], [0.11, 2.04, 13.18], [6.13, 6.62, 13.18], [3.01, 2.04, 13.18], [3.22, 6.62, 13.18], [1.56, 0.01, 14.58], [4.68, 8.65, 14.58], [1.56, 2.16, 14.67], [4.68, 6.49, 14.67], [1.56, 4.32, 14.77], [4.68, 4.34, 14.77], [4.68, 1.22, 16.17], [1.56, 7.44, 16.17], [3.12, 4.33, 16.17], [0.0, 4.33, 16.17], [3.22, 6.37, 16.17], [3.01, 2.29, 16.17], [6.13, 6.37, 16.17], [0.11, 2.29, 16.17], [4.68, 4.34, 17.57], [1.56, 4.32, 17.57], [4.68, 6.49, 17.67], [1.56, 2.16, 17.67], [4.68, 8.65, 17.76], [1.56, 0.01, 17.76], [1.56, 5.55, 19.16], [4.68, 3.11, 19.16], [0.0, 0.0, 19.16], [3.12, 0.0, 19.16], [0.11, 2.04, 19.16], [6.13, 6.62, 19.16], [3.01, 2.04, 19.16], [3.22, 6.62, 19.16], [1.56, 0.01, 20.56], [4.68, 8.65, 20.56], [1.56, 2.16, 20.66], [4.68, 6.49, 20.66], [1.56, 4.32, 20.76], [4.68, 4.34, 20.76], [4.68, 1.22, 22.15], [1.56, 7.44, 22.15], [3.12, 4.33, 22.15], [0.0, 4.33, 22.15], [3.22, 6.37, 22.15], [3.01, 2.29, 22.15], [6.13, 6.37, 22.15], [0.11, 2.29, 22.15], [4.68, 4.34, 23.55], [1.56, 4.32, 23.55], [4.68, 6.49, 23.65], [1.56, 2.16, 23.65], [4.68, 8.65, 23.75], [1.56, 0.01, 23.75], [1.56, 5.55, 25.15], [4.68, 3.11, 25.15], [0.0, 0.0, 25.15], [3.12, 0.0, 25.15], [0.11, 2.04, 25.15], [6.13, 6.62, 25.15], [3.01, 2.04, 25.15], [3.22, 6.62, 25.15], [1.56, 0.01, 26.53], [4.68, 8.62, 26.54], [1.56, 2.21, 26.59], [4.67, 6.44, 26.6], [1.56, 4.35, 26.73], [4.68, 4.36, 26.76], [4.64, 1.23, 28.14], [1.61, 7.51, 28.19], [3.09, 4.33, 28.18], [0.01, 4.32, 28.15], [3.25, 6.38, 28.2], [3.01, 2.29, 28.06], [6.2, 6.38, 28.17], [0.06, 2.26, 28.08], [4.69, 4.23, 29.47], [1.53, 4.13, 29.5], [4.81, 6.94, 29.39], [1.51, 2.01, 29.43], [4.55, 0.14, 29.78], [1.59, 0.06, 29.74], [4.58, 4.27, 31.32], [3.06, 0.11, 31.07], [2.81, 2.19, 31.18], [4.37, 6.32, 31.24], [1.31, 5.39, 43.62], [1.31, 7.89, 42.65], [5.98, 6.05, 41.76], [1.3, 4.18, 40.76], [1.3, 6.67, 39.74], [5.98, 4.82, 38.77], [5.98, 7.28, 37.76], [1.31, 5.42, 36.8], [1.3, 7.89, 35.77], [5.96, 6.04, 34.76], [2.87, 8.49, 33.83], [1.23, 6.69, 32.88], [5.98, 1.06, 43.62], [5.98, 3.56, 42.65], [4.42, 1.72, 41.76], [5.98, 8.51, 40.76], [5.98, 2.34, 39.74], [4.42, 0.49, 38.77], [4.42, 2.94, 37.75], [5.98, 1.08, 36.79], [5.98, 3.55, 35.8], [4.39, 1.71, 34.65], [1.28, 4.25, 33.9], [5.99, 2.44, 32.85], [4.42, 5.39, 43.62], [4.42, 7.89, 42.65], [2.86, 6.05, 41.76], [4.42, 4.18, 40.76], [4.42, 6.67, 39.74], [2.86, 4.82, 38.77], [2.86, 7.28, 37.75], [4.42, 5.43, 36.8], [4.42, 7.9, 35.76], [2.88, 6.04, 34.69], [6.0, 8.55, 33.87], [4.48, 6.71, 32.82], [2.87, 1.06, 43.62], [2.86, 3.56, 42.65], [1.3, 1.72, 41.76], [2.86, 8.51, 40.76], [2.86, 2.34, 39.74], [1.3, 0.49, 38.77], [1.31, 2.94, 37.76], [2.86, 1.09, 36.78], [2.86, 3.56, 35.79], [1.33, 1.7, 34.69], [4.44, 4.18, 33.92], [2.8, 2.57, 32.77]], "largest_force_eV_per_A": 0.035}, "notes_on_the_results": {"warnings": ["Zn₂SnO₄'s bare levels, and so the dipole, are those of its partly filled plane, and may be far from a real surface's. So may the line-up, where the crystals hardly bond.", "Alone, the slab of Zn₂SnO₄ has rearranged, moving an atom of Zn by 3.4 Å. Its bare levels are that slab's, and the work is measured against it."]}, "run_times": ["structure search with the learned potential PET-MAD and D3 (160 atoms): 835 s on 16 vCPUs (AMD EPYC).", "r²SCAN+rVV10 potentials and edges of a bulk crystal in our DFT code (14 atoms): 10 s on 16 vCPUs (AMD EPYC).", "HSE06 band edges of a bulk crystal in our DFT code (14 atoms): 15 s on 16 vCPUs (AMD EPYC).", "r²SCAN+rVV10 relaxation of a slab in our DFT code, 5 runs (48 to 160 atoms): 35 to 1,138 s each on 16 vCPUs (AMD EPYC, Intel Xeon).", "r²SCAN+rVV10 single point of a slab in our DFT code, 2 runs (160 atoms): 144 to 157 s each on 60 vCPUs (AMD EPYC).", "r²SCAN+rVV10 single point of a slab in our DFT code, 3 runs (48 to 112 atoms): 43 to 434 s each on 16 vCPUs (AMD EPYC, Intel Xeon)."]}